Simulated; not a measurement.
{"formula": "YTiTaO6", "space_group": "P2_1/c", "property": "elastic stiffness", "method": {"name": "r²SCAN, from the stresses under strains of about 1% with the atoms relaxed, at 0 K", "program": "dft", "known_error": "In our tests of r²SCAN on semiconductors and insulators without moments, the bulk modulus was typically 6% from the measured one (167 crystals), and the shear modulus 4%, mostly too high (57)."}, "notes": ["The constants are the independent ones, in Voigt's notation, with x along a and y in the plane of a and b.", "The first three moduli are a polycrystal's, as Hill's means of Reuss's and Voigt's bounds, and they give the sound speeds and the Debye temperature. The hydrostatic bulk modulus is a single crystal's, in the limit of zero pressure. The minimum conductivity is Cahill's estimate of what vibrations alone would carry in the same solid fully disordered, at high temperature, and isn't the crystal's.", "An elastically stable crystal can still have unstable vibrations.", "The values leave out spin–orbit coupling.", "The remaining notes are on the crystal's structure and ground state.", "In a wide-gap oxide of Ti, V, Nb, Ta, Mo or W, the gap in r²SCAN is typically 0 to 15% below the measured edge of absorption, by our tests."], "values": {"bulk_modulus_GPa": 170, "shear_modulus_GPa": 82.8, "young_modulus_GPa": 214, "poisson_ratio": 0.29, "elastically_stable": true, "elastic_constants_GPa": {"C11": 313, "C12": 149, "C13": 96.4, "C22": 315, "C23": 117, "C33": 218, "C44": 74.5, "C55": 78.4, "C66": 106, "C15": 6.4, "C25": 5.4, "C35": 5.1, "C46": -0.6}, "density_g_per_cm3": 6.5, "hydrostatic_bulk_modulus_GPa": 165, "bulk_modulus_bounds_GPa": [165, 175], "shear_modulus_bounds_GPa": [81.6, 84.1], "universal_anisotropy_index": 0.21, "bulk_over_shear_modulus": 2.05, "young_moduli_along_x_y_z_GPa": [233, 218, 167], "linear_compressibilities_along_x_y_z_per_TPa": [1.63, 1.21, 3.23], "longitudinal_sound_speed_km_per_s": 6.56, "transverse_sound_speed_km_per_s": 3.57, "mean_sound_speed_km_per_s": 3.98, "debye_temperature_K": 522, "minimum_lattice_thermal_conductivity_W_per_m_K": 1.5}, "structure": {"cell": {"a": 5.186, "b": 14.627, "c": 5.573, "beta": 90.4}, "sites": [["Y", "4e", 0.2463, 0.0002, 0.2328], ["Ti", "4e", 0.1831, 0.6646, 0.187], ["Ta", "4e", 0.3217, 0.1691, 0.6776], ["O", "4e", 0.034, 0.0926, 0.5598], ["O", "4e", 0.0838, 0.5871, 0.41], ["O", "4e", 0.1483, 0.2396, 0.3662], ["O", "4e", 0.3566, 0.7419, 0.861], ["O", "4e", 0.4159, 0.0852, 0.9089], ["O", "4e", 0.4656, 0.5932, 0.0661]], "relaxed_in": "r²SCAN", "starting_structure": "a guess, made by putting other elements into another crystal's structure, and relaxing or resizing it with learned potentials"}, "ground_state": {"method": "r²SCAN", "program": "dft", "energy_above_hull_meV_per_atom": 0, "magnetic_order": "none"}, "run_times": {"this_property": ["r²SCAN relaxation in a fixed cell for the elastic constants, 9 runs (36 atoms, 60 k-points): from 19 s (4 steps) to 48 s (8 steps) on 16 vCPUs (AMD EPYC), summing to 5.4 min."]}}